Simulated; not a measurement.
{"series": "Reactions of AlH(C2H5)2 in the gas: exchange at Al–C2H5", "what_changes": "the other molecule", "about": "These values are gathered from the members' own records, and the series may have further members that aren't given here. A pair of members is compared in the methods that have both. The methods disagree on it if two put it in opposite orders, each by more than any stated margin, and it's otherwise too close to tell if one is within that margin. Signs are counted likewise. A percentage is null where the mean size is within the margin. Agreement between methods doesn't show that they're right.", "quantities": [{"quantity": "the reaction's enthalpy at 298 K, in kJ/mol", "methods_and_checks": ["Single points in def2-TZVPD in PySCF, on ωB97X-D3(BJ) structures (or in a few cases ωB97X-V's) that the learned potential OrbMol-v2 proposed, with harmonic thermal terms. Each is one reaction of free molecules in the gas, which was listed by rule, and the pair may react faster in another way. Against measurements on small molecules, ωB97M-V missed three of our five marks. Its reaction enthalpies are off by 7 kJ/mol on average (8%) in 27 cases with no transition metal, which passed, and by 20 (24%) in 14 with one, which missed. Its 16 rates of abstraction are off threefold on average, which passed. Its 12 other rates are off twentyfold, and their changes between like cases by 106%, which missed. The worst are its only two of transition metals: Ti(NMe2)4 with NH3 is ten million times too slow, for no known reason, and Fe(CO)4 with H2, which changes spin, 20,000 times too fast. Its 20 activation energies are off by 7 kJ/mol (42%), which missed. In that order CCSD(T), which lacks that Ti case, is off by 6%, 16%, elevenfold, eightfold and 21%. Four more cases have no calculated rate. Nearly all the rates are of silanes and germanes, and none is of Mo, W, Ru, Rh or Ir, nor of an exchange between centres, a silylation, an addition to an oxo or a transfer of O."], "members": [{"member": "AlH(C2H5)2 + AlH3 → AlH2(C2H5) + AlH2(C2H5)", "note": "Its own record has doubts.", "ωB97M-V": 0.1, "PW6B95-D3(BJ)": -0.3, "PBE0-D3(BJ)": -0.3, "r²SCAN-D4": -0.3}, {"member": "AlH(C2H5)2 + BH3 → AlH2(C2H5) + BH2CH2CH3", "note": "Its own record has doubts.", "ωB97M-V": -21.5, "PW6B95-D3(BJ)": -22.2, "PBE0-D3(BJ)": -23.6, "r²SCAN-D4": -22.8}, {"member": "AlH(C2H5)2 + H2 → AlH2(C2H5) + C2H6", "ωB97M-V": -21.7, "PW6B95-D3(BJ)": -23.5, "PBE0-D3(BJ)": -22.3, "r²SCAN-D4": -18.7}, {"member": "AlH(C2H5)2 + SiH4 → AlH2(C2H5) + SiH3CH2CH3", "ωB97M-V": -3.3, "PW6B95-D3(BJ)": -2.5, "PBE0-D3(BJ)": -3.6, "r²SCAN-D4": -1.9}], "agreement": {"margin": 4.0, "all methods": {"on_each_member's_sign": {"agree": 2, "disagree": 0, "too_close_to_tell": 2}, "on_each_pair's_order": {"agree": 4, "disagree": 0, "too_close_to_tell": 2}}, "PW6B95-D3(BJ) against ωB97M-V": {"on_each_member's_sign": {"agree": 2, "disagree": 0, "too_close_to_tell": 2}, "on_each_pair's_order": {"agree": 4, "disagree": 0, "too_close_to_tell": 2}, "mean_difference": -0.525, "mean_absolute_difference_as_percent_of_the_mean_size": 7.9, "mean_absolute_difference_in_changes_between_members_as_percent_of_their_mean_size": 9.7}, "PBE0-D3(BJ) against ωB97M-V": {"on_each_member's_sign": {"agree": 2, "disagree": 0, "too_close_to_tell": 2}, "on_each_pair's_order": {"agree": 4, "disagree": 0, "too_close_to_tell": 2}, "mean_difference": -0.85, "mean_absolute_difference_as_percent_of_the_mean_size": 7.3, "mean_absolute_difference_in_changes_between_members_as_percent_of_their_mean_size": 6.7}, "r²SCAN-D4 against ωB97M-V": {"on_each_member's_sign": {"agree": 2, "disagree": 0, "too_close_to_tell": 2}, "on_each_pair's_order": {"agree": 4, "disagree": 0, "too_close_to_tell": 2}, "mean_difference": 0.675, "mean_absolute_difference_as_percent_of_the_mean_size": 13.1, "mean_absolute_difference_in_changes_between_members_as_percent_of_their_mean_size": 17.6}}}, {"quantity": "the enthalpy of the fastest path's highest saddle over the free reactants at 298 K, in kJ/mol", "methods_and_checks": ["Single points in def2-TZVPD in PySCF, on ωB97X-D3(BJ) structures (or in a few cases ωB97X-V's) that the learned potential OrbMol-v2 proposed, with harmonic thermal terms. Each is one reaction of free molecules in the gas, which was listed by rule, and the pair may react faster in another way. Against measurements on small molecules, ωB97M-V missed three of our five marks. Its reaction enthalpies are off by 7 kJ/mol on average (8%) in 27 cases with no transition metal, which passed, and by 20 (24%) in 14 with one, which missed. Its 16 rates of abstraction are off threefold on average, which passed. Its 12 other rates are off twentyfold, and their changes between like cases by 106%, which missed. The worst are its only two of transition metals: Ti(NMe2)4 with NH3 is ten million times too slow, for no known reason, and Fe(CO)4 with H2, which changes spin, 20,000 times too fast. Its 20 activation energies are off by 7 kJ/mol (42%), which missed. In that order CCSD(T), which lacks that Ti case, is off by 6%, 16%, elevenfold, eightfold and 21%. Four more cases have no calculated rate. Nearly all the rates are of silanes and germanes, and none is of Mo, W, Ru, Rh or Ir, nor of an exchange between centres, a silylation, an addition to an oxo or a transfer of O."], "members": [{"member": "AlH(C2H5)2 + H2 → AlH2(C2H5) + C2H6", "ωB97M-V": 103.0, "PW6B95-D3(BJ)": 96.9, "PBE0-D3(BJ)": 84.3, "r²SCAN-D4": 81.0}, {"member": "AlH(C2H5)2 + SiH4 → AlH2(C2H5) + SiH3CH2CH3", "ωB97M-V": 85.1, "PW6B95-D3(BJ)": 72.9, "PBE0-D3(BJ)": 69.1, "r²SCAN-D4": 70.3}], "agreement": {"margin": 4.0, "all methods": {"on_each_member's_sign": {"agree": 2, "disagree": 0}, "on_each_pair's_order": {"agree": 1, "disagree": 0}}, "PW6B95-D3(BJ) against ωB97M-V": {"on_each_member's_sign": {"agree": 2, "disagree": 0}, "on_each_pair's_order": {"agree": 1, "disagree": 0}, "mean_difference": -9.15, "mean_absolute_difference_as_percent_of_the_mean_size": 9.7, "mean_absolute_difference_in_changes_between_members_as_percent_of_their_mean_size": 34.1}, "PBE0-D3(BJ) against ωB97M-V": {"on_each_member's_sign": {"agree": 2, "disagree": 0}, "on_each_pair's_order": {"agree": 1, "disagree": 0}, "mean_difference": -17.4, "mean_absolute_difference_as_percent_of_the_mean_size": 18.4, "mean_absolute_difference_in_changes_between_members_as_percent_of_their_mean_size": 15.1}, "r²SCAN-D4 against ωB97M-V": {"on_each_member's_sign": {"agree": 2, "disagree": 0}, "on_each_pair's_order": {"agree": 1, "disagree": 0}, "mean_difference": -18.4, "mean_absolute_difference_as_percent_of_the_mean_size": 19.6, "mean_absolute_difference_in_changes_between_members_as_percent_of_their_mean_size": 40.2}}}]}